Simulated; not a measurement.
{"material": "amorphous Si₅₆Ta₃₂Al₁₂ oxynitride with 40% N", "family": "silicate, aluminate and oxynitride glasses", "design": {"Al": 12, "Mg": 0, "Sr": 0, "La": 0, "Y": 0, "Sc": 0, "Ta": 32, "Ti": 0, "nitrogen": 40}, "nominal_atomic_percent": {"Si": 20.36, "Ta": 11.64, "Al": 4.36, "O": 38.18, "N": 25.45}, "method": "One small cell of this glass, which a learned potential quenched from the melt. r²SCAN in the DFT code relaxed the atoms without spin, in a cell whose volume the potential had set, and HSE06 was run on the result. A gap lies between a cell's highest filled and lowest empty levels at Γ, so tail and defect states count. The formation energy is from the elements' crystals and O₂ and N₂ molecules, with no correction. The quench is many orders of magnitude faster than any real melt's, and the glass has no hydrogen or pores, so a deposited film may be denser or lighter. This composition may crystallise, unmix or lose nitrogen when it is really melted.", "check_against_measurements": "None of these values has been checked against measurements.", "atoms_in_the_cell": {"Al": 3, "N": 21, "O": 32, "Si": 17, "Ta": 10}, "shows_crystalline_order": false, "formation_energy_ev_per_atom": -2.112, "r2scan_gap_ev": 2.224, "hse06_gap_ev": 3.054, "relaxation": {"converged": true, "steps": 11, "energy_change_ev": -0.368, "largest_force_left_ev_per_angstrom": 0.039}, "structure_from_the_learned_potential": {"cubic_cell_side_angstrom": 10.417, "positions_angstrom": {"Al": [[5.802, 1.551, 0.138], [4.872, 9.489, 1.217], [1.036, 2.625, 1.721]], "N": [[10.395, 8.664, 6.908], [5.281, 2.095, 8.843], [7.491, 8.388, 6.984], [2.379, 8.66, 5.344], [4.172, 0.33, 10.399], [6.649, 5.65, 1.257], [6.778, 4.332, 3.839], [2.281, 6.457, 3.776], [0.797, 7.462, 1.746], [9.533, 6.051, 7.109], [9.225, 3.137, 5.811], [7.921, 1.971, 3.232], [4.623, 5.969, 4.864], [0.018, 2.18, 3.152], [1.715, 6.198, 6.878], [7.644, 6.615, 8.98], [0.506, 9.645, 3.934], [2.655, 1.054, 8.43], [8.241, 9.873, 4.254], [5.288, 3.673, 6.235], [0.29, 4.827, 4.475]], "O": [[2.811, 6.729, 0.078], [7.018, 5.847, 6.224], [0.562, 7.21, 9.232], [2.368, 1.553, 1.528], [8.774, 9.689, 9.08], [6.601, 10.328, 0.284], [8.942, 4.115, 10.308], [0.395, 2.128, 0.075], [1.3, 4.349, 1.698], [7.256, 7.033, 3.554], [5.881, 9.586, 2.647], [5.234, 2.062, 4.03], [5.899, 2.586, 1.521], [7.1, 1.824, 6.902], [4.079, 5.244, 2.191], [1.647, 9.255, 10.368], [4.626, 7.554, 7.174], [5.495, 9.162, 5.417], [3.475, 1.707, 5.978], [5.152, 7.915, 0.558], [5.196, 5.111, 9.608], [1.499, 3.18, 6.941], [7.104, 3.923, 8.307], [9.097, 10.114, 1.321], [8.204, 1.629, 10.2], [8.976, 5.181, 2.702], [3.283, 3.782, 4.277], [9.555, 2.488, 8.217], [5.17, 9.963, 7.884], [9.05, 0.399, 6.708], [3.308, 9.161, 2.25], [1.136, 0.633, 6.202]], "Si": [[8.874, 9.39, 7.446], [7.349, 5.613, 2.755], [0.903, 9.537, 5.655], [2.131, 1.673, 6.906], [6.082, 2.902, 7.593], [3.56, 5.301, 3.709], [1.443, 7.616, 0.13], [8.709, 1.956, 6.906], [7.907, 6.66, 7.336], [4.289, 2.784, 5.126], [5.976, 5.0, 5.356], [8.19, 10.405, 10.414], [5.755, 8.753, 6.978], [0.404, 7.109, 7.595], [6.393, 2.667, 3.064], [9.407, 2.664, 9.8], [4.355, 0.697, 8.679]], "Ta": [[6.752, 8.829, 4.04], [2.211, 0.614, 10.341], [0.259, 4.559, 6.331], [1.954, 8.444, 3.25], [4.631, 6.159, 0.599], [9.355, 0.423, 3.087], [0.606, 5.702, 2.713], [9.123, 3.412, 3.91], [7.237, 5.097, 9.851], [3.211, 7.041, 5.959]]}}, "structure_relaxed_by_dft": {"cubic_cell_side_angstrom": 10.417, "positions_angstrom": {"Al": [[6.069, 1.618, 0.1], [4.928, 9.447, 1.155], [1.0, 2.622, 1.723]], "N": [[0.007, 8.676, 6.929], [5.364, 2.085, 8.849], [7.516, 8.371, 7.012], [2.411, 8.674, 5.328], [4.185, 0.286, 10.386], [6.6, 5.683, 1.248], [6.763, 4.333, 3.823], [2.247, 6.457, 3.815], [0.764, 7.469, 1.793], [9.555, 6.056, 7.122], [9.277, 3.138, 5.827], [7.92, 1.938, 3.296], [4.646, 6.022, 4.822], [0.01, 2.157, 3.172], [1.748, 6.241, 6.891], [7.694, 6.623, 9.003], [0.501, 9.687, 3.963], [2.708, 1.087, 8.444], [8.215, 9.81, 4.217], [5.273, 3.7, 6.222], [0.238, 4.905, 4.504]], "O": [[2.768, 6.738, 0.151], [7.017, 5.852, 6.226], [0.54, 7.21, 9.254], [2.329, 1.556, 1.499], [8.801, 9.725, 9.066], [6.606, 10.269, 0.282], [8.887, 4.111, 10.307], [0.289, 2.135, 0.131], [1.242, 4.372, 1.727], [7.332, 6.997, 3.547], [5.838, 9.533, 2.641], [5.19, 2.076, 4.013], [5.987, 2.583, 1.535], [7.101, 1.874, 6.855], [4.038, 5.198, 2.179], [1.583, 9.261, 10.38], [4.636, 7.545, 7.18], [5.525, 9.143, 5.416], [3.486, 1.714, 5.987], [5.142, 7.906, 0.436], [5.164, 5.178, 9.574], [1.505, 3.195, 6.958], [7.104, 3.967, 8.275], [9.119, 10.125, 1.31], [8.088, 1.626, 10.244], [8.983, 5.117, 2.625], [3.254, 3.819, 4.304], [9.494, 2.407, 8.256], [5.204, 9.966, 7.881], [9.015, 0.382, 6.664], [3.273, 9.12, 2.208], [1.171, 0.635, 6.244]], "Si": [[8.891, 9.386, 7.43], [7.345, 5.599, 2.717], [0.943, 9.548, 5.674], [2.157, 1.706, 6.932], [6.096, 2.941, 7.569], [3.562, 5.324, 3.701], [1.417, 7.617, 0.152], [8.704, 1.947, 6.899], [7.924, 6.641, 7.344], [4.267, 2.814, 5.125], [5.968, 5.022, 5.333], [8.193, 10.369, 10.409], [5.758, 8.742, 6.975], [0.427, 7.109, 7.61], [6.396, 2.67, 3.104], [9.336, 2.657, 9.834], [4.406, 0.706, 8.688]], "Ta": [[6.729, 8.763, 4.01], [2.297, 0.573, 10.345], [0.24, 4.561, 6.326], [1.935, 8.453, 3.243], [4.618, 6.159, 0.602], [9.345, 0.362, 3.1], [0.567, 5.728, 2.725], [9.144, 3.372, 3.887], [7.206, 5.106, 9.838], [3.209, 7.047, 5.95]]}}, "run_times": ["a learned potential's quench at 7 K/ps in LAMMPS, 4 melts to a run, 4 runs (399 to 402 atoms): 3,254 to 3,425 s each on 4 vCPUs (Intel Xeon).", "a learned potential's quench of 6 small cells in LAMMPS (82 atoms): 207 s on 4 vCPUs (Intel Xeon).", "r²SCAN relaxation, 6 runs (80 to 83 atoms): 28 to 120 s each on 16 vCPUs (AMD EPYC, Intel Xeon).", "r²SCAN single point, 6 runs (80 to 83 atoms): 7 to 24 s each on 16 vCPUs (AMD EPYC, Intel Xeon).", "HSE06 single point, 6 runs (80 to 83 atoms): 15 to 33 s each on 16 vCPUs (AMD EPYC, Intel Xeon)."]}